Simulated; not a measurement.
{"formula": "Y16Mg3Rh4Al", "space_group": "R3m", "property": "magnetic ground state among collinear orders", "method": {"name": "r²SCAN", "program": "dft", "known_error": "On metals with no moment on V to Ni or in an f shell in our tests, it told rightly whether a magnet has a net moment or is an antiferromagnet in 4 of 7, gave moments to 7 of 18 that have no magnetic order, and made weak magnets' moments several times too large. Its competing phases and elements may have used any of our builds. Put on one zero, their energies agreed within 0.13 meV per atom in nine of ten, but about one magnetic run in fifty ended in another state."}, "notes": ["The moments are spins alone, and a site's is that within a sphere whose radius is about 0.4 of its atom's shortest bond.", "A label such as Y1 counts that element's sites, in the structure's order.", "The polarisation is averaged over about 0.1 eV."], "caution": "Some of these results are doubtful; see the notes after them.", "structure": {"cell": {"a": 9.722, "c": 23.677}, "sites": [["Y", "3a", 0, 0, 0], ["Y", "9b", 0.1229, 0.8771, 0.6588], ["Y", "9b", 0.1274, 0.8726, 0.4088], ["Y", "9b", 0.2029, 0.7971, 0.7942], ["Y", "9b", 0.2089, 0.7911, 0.2], ["Y", "9b", 0.2082, 0.7918, 0.9498], ["Mg", "9b", 0.2296, 0.7704, 0.5365], ["Rh", "3a", 0, 0, 0.2038], ["Rh", "9b", 0.1452, 0.8548, 0.0598], ["Al", "3a", 0, 0, 0.7635]], "relaxed_in": "r²SCAN", "starting_structure": "a guess, made by putting other elements into another crystal's structure, and relaxing or resizing it with learned potentials"}, "values": {"magnetic_order": "ferromagnetic", "kind_of_order_is_decided_in_this_method": false, "net_moment_μB_per_formula_unit": 2.35, "magnetisation_T": 0.042, "site_moments_μB": {"Y1": 0.04, "Y2": 0.04, "Y4": 0.05, "Y5": 0.07, "Y6": 0.05, "Mg": 0.04}, "spin_polarisation_at_fermi_level_percent": 0, "list_of_orders": [{"order": "parallel spins", "energy_meV_per_magnetic_atom": 0}, {"order": "no moments", "energy_meV_per_magnetic_atom": 2.8}]}, "ground_state": {"method": "r²SCAN", "program": "dft", "energy_above_hull_meV_per_atom": 0}, "notes_on_the_results": {"notes": ["By their coarse meshes of k-points, the list's energies can be several meV off.", "The magnetic order is undecided, since the lowest states are too close to rank with confidence. One of them has no moments, and the values are for another. DFT often gives a metal weak moments that the real one lacks, so this one's may not be real.", "No state is clearly lower than this one, of those found from eight collinear starts. The list's distances and energies, per magnetic atom, are from rougher runs with fewer k-points, on the structure relaxed from parallel spins. With the full k-points, and relaxed only where that promised a gain, the best other state lies 2.1 meV per magnetic atom higher. Most of the moment lies outside the spheres of the atoms that count as magnetic, so these energies aren't couplings between those atoms' spins. One rougher run, whose opposed spins are slight within the atomic spheres, ended 1.3 meV per magnetic atom above parallel spins, and isn't counted among the other states. The atoms that count as magnetic here are 81% of the Y."]}}